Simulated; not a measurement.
{"film": "amorphous Ga–Zn oxide (Ga:Zn = 2:1)", "defect": "an added H₂ molecule", "series": "H₂ molecules in amorphous Ga–Zn oxide (Ga:Zn = 2:1), from site to site", "method": "Plane-wave PAW DFT in our DFT code, at the one k-point (¼, ¼, ¼) and at the film's own fixed lattice. r²SCAN found the structures, with the middle of a smooth cutoff at 330 eV in the searches and then at 540 eV. HSE06, DD-PBE0 and HISS are single points at those structures, at 510 eV. DD-PBE0 has 1/ε∞ = 0.313 of exact exchange, by the film's calculated ε∞, and HISS is a double range-separated hybrid. An even number of electrons was relaxed without spin, and then tested for a lower magnetic state in r²SCAN, but in the hybrids only at saddles with a narrow gap. \"HSE06, relaxed\" is no single point, but has each structure converged again in HSE06. At each charge DFT relaxed starting structures about the site, and for a full shell that stayed there a learned potential proposed more. The lowest form at the site was taken, which needn't be the lowest in the cell. Where hops were searched, it then settled, step by step, into any lower minimum that it reaches with its electrons kept, either over less than 0.2 eV or, if that minimum is no hop away, by a way no higher than its lowest hop. Values are for the settled form unless they say otherwise. Only intact H₂ was searched, and a split pair may lie lower. Its turning is treated as a harmonic vibration, which is crude in a wide void. A hop moves an O or H by over 1.5 Å to another site, or changes what an H is bonded to. It keeps any trapped electrons at every minimum and saddle on its way, and in r²SCAN has a barrier back of at least 0.15 eV. Its barrier is r²SCAN's highest saddle over the start, with no zero-point energy or correction for images. Where it has several, those within 0.1 eV of that one were tested too, and some lower ones, as where its prefactor is large. Its rate adds the waiting time over any of them that lengthens the wait by a quarter or more in some method. An untested one may still be the slowest. A rate is along that one way, and counts no time in any minimum but the start. A hop's end may fall further. A single hop may be undone, so these aren't the activation energies of diffusion. Climbing-image nudged elastic bands (NEBs) ran towards the likeliest neighbouring minima. A saddle was sought at each hump, and any that converged was relaxed down both sides, until saddles, or NEBs with no hump, joined the two ends, or a few rounds had run. The lowest hops found are given, with each sort of end in turn. Rates are from harmonic transition-state theory with quantum modes and no thermal expansion, times Skodje and Truhlar's tunnelling factor for a parabolic barrier. A prefactor is one saddle's rate divided by exp(−barrier/kT), so it includes the zero-point energy, which the barrier leaves out. Every method's rate has r²SCAN's prefactor, in which any other mode within 15 cm⁻¹ of zero counts as 15. The modes are the whole cell's, at the lower cutoff. Structures and charges are r²SCAN's. In, Ga and Zn count as bonded to O within 2.65, 2.35 and 2.5 Å, and to H within 2.45, 2.2 and 2.25. A bond to O is broken or made if it passes that by 0.15 Å on both sides. Coordinates are in Å from the O, the vacant site, the H or the middle of two H.", "film's_making": "The film is modelled by 8 cubic, periodic and stoichiometric cells of 168 atoms, with no surface and no hydrogen of their own. A learned potential cooled each from a melt, at 10 K/ps from 1,900 to 700 K, at no pressure. r²SCAN relaxed the cells to zero pressure, though a cube keeps a shear stress of about 1 GPa, and aged them: it put a vacancy (neutral, and +2) or a proton at each O, or a hydride beside each metal atom, relaxed, undid that and relaxed again, and kept any form that was over 0.04 eV lower with no O–O or metal–metal bond. A wider search can still find lower ones. A sputtered or ALD film isn't made so, and its structure may differ.", "known_errors": "At 34 sites r²SCAN's search was repeated with twice the effort and another seed. Of their 50 lowest barriers, 37 stayed within 0.05 eV. The rest moved by a median of 24%, and three several-fold, mostly as the defect began in another form. At the full cutoff and with opposite finite differences, 12 hops' r²SCAN prefactors moved by 0.08 of a decade (root mean square; 20%), but the harmonic approximation itself wasn't tested. Converged again in cells eight times as large, in r²SCAN at the lower cutoff, 61 barriers moved by 0.10 eV (root mean square; 12% of their mean), and most where the defect rearranges the film widely. Nine more had saddles whose filled level lay over r²SCAN's conduction edge or within 0.3 eV of it, and at least four of those ionised. Even with their electrons kept at the defect, the nine fell by 25% on average (17% in HSE06 at those structures), and two by over 75%. At the same structures, 31 r²SCAN barriers differed in VASP by 0.05 eV (root mean square; 6%). Against the RPA at the same structures, 36 barriers of defects with H were on average 12% lower in r²SCAN, and 7 to 8% in HSE06 and DD-PBE0, while HISS's scattered by 12%. For 24 of bare vacancies, the root mean square difference was 5% in HSE06 and DD-PBE0, 10% in r²SCAN and 14% in HISS.", "lab_check": "We found no measured barrier or rate that is known to be this defect's, so these values are unchecked. Models of films' anneals and transistors' drift that were built on like calculations have missed their tests against measurements.", "cell": {"atoms": "Ga48 Zn24 O96", "side_Å": 12.9, "film's_density_g/cm³": 5.08}, "site": "cell 7, site 84, an O that was chosen beside its cell's widest void", "charges": [{"charge": "0", "start": {"hydrogen_is": "H₂", "hydrogen": [{"nearest_O_Å": 2.602, "other_H_Å": 0.749, "Bader_charge_e": -0.06}, {"nearest_O_Å": 2.276, "other_H_Å": 0.749, "Bader_charge_e": 0.04}]}, "search": "33 relaxations at neighbouring places, 33 NEBs and 35 saddles", "hops": [{"hop": "from H₂ to one H on metal and a hydroxyl", "saddles_on_the_way": 1, "H_moves_Å": [0.94, 1.12], "film's_change": {"furthest_move": "O by 0.55 Å", "move_over_0.5_Å": "1 O"}, "saddle": {"its_unstable_mode_moves_most": "H", "hydrogen": [{"nearest_O_Å": 2.301, "its_metals": "Ga at 2.07 Å (4 O)", "other_H_Å": 1.089, "Bader_charge_e": -0.45}, {"nearest_O_Å": 1.217, "next_O_Å": 2.86, "between_those_O_Å": 2.99, "nearest_O's_metals": "Ga at 1.85 Å (4 O), Zn at 2.06 Å (4 O), Zn at 2.11 Å (4 O)", "other_H_Å": 1.089, "Bader_charge_e": 0.44}], "atoms_within_3.5_Å_of_the_moving_H_xyz": "H 0.00 0.00 0.00; H -0.14 0.54 0.94; O 0.01 -0.53 -1.10; Zn -1.77 0.31 -1.72; Ga -0.08 -2.37 -1.22; O -2.83 -0.39 -0.18; Zn 1.34 0.12 -2.60; O 0.32 1.70 -2.57; Ga -0.91 1.97 2.21; O 2.21 2.26 -0.54; O -2.27 2.25 1.00; O 1.44 -3.02 -0.34; O -1.63 -3.00 -0.57", "imaginary_wavenumber_cm⁻¹": 1166}, "end": {"hydrogen_is": "one H on metal and a hydroxyl", "hydrogen": [{"nearest_O_Å": 2.557, "its_metals": "Ga at 1.60 Å (4 O)", "other_H_Å": 2.204, "Bader_charge_e": -0.43}, {"nearest_O_Å": 0.972, "next_O_Å": 2.9, "between_those_O_Å": 2.65, "nearest_O's_metals": "Ga at 1.89 Å (4 O), Zn at 2.16 Å (4 O), Zn at 2.16 Å (4 O)", "other_H_Å": 2.204, "Bader_charge_e": 0.6}]}, "end_over_the_start_eV": {"r²SCAN": 0.38, "HSE06": 0.36, "DD-PBE0": 0.39, "HISS": 0.49, "HSE06, relaxed": 0.36}, "barrier_eV": {"r²SCAN": 0.88, "HSE06": 0.93, "DD-PBE0": 1.01, "HISS": 1.15, "HSE06, relaxed": 0.93}, "barrier's_range_across_methods": {"eV": 0.27, "percent_of_their_mean": 27}, "zero-point_change_eV": -0.08, "rates": {"100 °C": {"prefactor_THz": 62.0, "log10_of_the_rate_per_second": {"r²SCAN": 1.9, "HSE06": 1.2, "DD-PBE0": 0.2, "HISS": -1.7, "HSE06, relaxed": 1.3}, "range_in_decades": 3.6, "H's_rate_over_D's": 5.4}, "250 °C": {"prefactor_THz": 14.0, "log10_of_the_rate_per_second": {"r²SCAN": 4.6, "HSE06": 4.2, "DD-PBE0": 3.4, "HISS": 2.1, "HSE06, relaxed": 4.2}, "range_in_decades": 2.6, "H's_rate_over_D's": 3.3}, "400 °C": {"prefactor_THz": 6.4, "log10_of_the_rate_per_second": {"r²SCAN": 6.2, "HSE06": 5.8, "DD-PBE0": 5.3, "HISS": 4.2, "HSE06, relaxed": 5.9}, "range_in_decades": 2.0, "H's_rate_over_D's": 2.7}}}, {"hop": "from H₂ to one H on metal and a hydroxyl", "saddles_on_the_way": 1, "H_moves_Å": [2.97, 2.97], "film's_change": {"furthest_move": "O by 0.61 Å", "move_over_0.5_Å": "1 O"}, "saddle": {"its_unstable_mode_moves_most": "H", "hydrogen": [{"nearest_O_Å": 1.273, "next_O_Å": 2.46, "between_those_O_Å": 2.73, "nearest_O's_metals": "Zn at 1.91 Å (4 O), Ga at 1.99 Å (5 O), Zn at 2.09 Å (5 O)", "other_H_Å": 0.979, "Bader_charge_e": 0.37}, {"nearest_O_Å": 2.242, "its_metals": "Zn at 1.82 Å (4 O)", "other_H_Å": 0.979, "Bader_charge_e": -0.39}], "atoms_within_3.5_Å_of_the_moving_H_xyz": "H 0.00 0.00 0.00; H -0.28 0.87 0.34; O 0.54 -1.11 -0.29; Zn 0.63 0.37 1.84; Ga 2.31 -0.32 -0.77; O 2.21 0.76 0.79; O -1.11 -0.95 2.13; Zn -0.52 -1.95 -1.65; O -2.69 0.62 0.07; Zn 0.38 -2.50 1.27; Ga -2.49 -1.00 0.95; O -1.17 -0.40 -2.73; O -2.21 -1.94 -0.60; Ga -2.49 0.51 -1.82; O 1.94 -0.37 -2.58; O 1.76 -1.43 2.34; Ga -2.36 2.14 1.18; Ga 0.36 0.21 -3.46", "imaginary_wavenumber_cm⁻¹": 884}, "end": {"hydrogen_is": "one H on metal and a hydroxyl", "hydrogen": [{"nearest_O_Å": 0.971, "next_O_Å": 2.55, "between_those_O_Å": 2.65, "nearest_O's_metals": "Zn at 1.98 Å (4 O), Ga at 2.08 Å (5 O), Zn at 2.22 Å (5 O)", "other_H_Å": 1.925, "Bader_charge_e": 0.56}, {"nearest_O_Å": 2.421, "its_metals": "Ga at 1.62 Å (4 O), Zn at 1.92 Å (4 O)", "other_H_Å": 1.925, "Bader_charge_e": -0.44}]}, "end_over_the_start_eV": {"r²SCAN": 0.34, "HSE06": 0.27, "DD-PBE0": 0.26, "HISS": 0.3, "HSE06, relaxed": 0.27}, "barrier_eV": {"r²SCAN": 1.13, "HSE06": 1.15, "DD-PBE0": 1.18, "HISS": 1.28, "HSE06, relaxed": 1.15}, "barrier's_range_across_methods": {"eV": 0.16, "percent_of_their_mean": 13}, "zero-point_change_eV": -0.01, "rates": {"100 °C": {"prefactor_THz": 5.3, "log10_of_the_rate_per_second": {"r²SCAN": -2.5, "HSE06": -2.8, "DD-PBE0": -3.2, "HISS": -4.6, "HSE06, relaxed": -2.9}, "range_in_decades": 2.1, "H's_rate_over_D's": 2.5}, "250 °C": {"prefactor_THz": 2.6, "log10_of_the_rate_per_second": {"r²SCAN": 1.6, "HSE06": 1.3, "DD-PBE0": 1.0, "HISS": 0.1, "HSE06, relaxed": 1.3}, "range_in_decades": 1.5, "H's_rate_over_D's": 2.2}, "400 °C": {"prefactor_THz": 1.7, "log10_of_the_rate_per_second": {"r²SCAN": 3.8, "HSE06": 3.6, "DD-PBE0": 3.4, "HISS": 2.6, "HSE06, relaxed": 3.6}, "range_in_decades": 1.2, "H's_rate_over_D's": 2.1}}}, {"hop": "H₂ moves to another place", "saddles_on_the_way": 2, "H_moves_Å": [5.63, 5.92], "film's_change": {"furthest_move": "O by 0.15 Å"}, "saddle": {"its_unstable_mode_moves_most": "H", "hydrogen": [{"nearest_O_Å": 1.942, "its_metals": "Zn at 2.07 Å (3 O)", "other_H_Å": 0.761, "Bader_charge_e": 0.13}, {"nearest_O_Å": 2.183, "its_metals": "Zn at 1.94 Å (3 O)", "other_H_Å": 0.761, "Bader_charge_e": -0.13}], "atoms_within_3.5_Å_of_the_moving_H_xyz": "H 0.00 0.00 0.00; H 0.28 0.51 -0.49; O -1.16 -1.45 0.59; Zn -0.09 -0.74 -1.93; O 0.90 0.52 1.83; Ga -2.45 -0.67 -0.46; O -2.37 1.09 -0.76; Ga 2.39 0.98 0.98; O 0.49 1.01 -2.61; Ga -0.88 -1.32 2.36; O 2.78 0.40 -0.69; Zn -1.13 1.87 -2.03; O -1.86 -1.35 -2.14; O 1.44 -1.75 -2.22; Ga 2.86 -1.39 -1.18; Zn 2.27 1.61 -2.12", "imaginary_wavenumber_cm⁻¹": 110}, "end": {"hydrogen_is": "H₂", "hydrogen": [{"nearest_O_Å": 2.168, "other_H_Å": 0.744, "Bader_charge_e": -0.02}, {"nearest_O_Å": 2.238, "other_H_Å": 0.744, "Bader_charge_e": 0.01}]}, "end_over_the_start_eV": {"r²SCAN": 0.41, "HSE06": 0.43, "DD-PBE0": 0.41, "HISS": 0.4, "HSE06, relaxed": 0.42}, "barrier_eV": {"r²SCAN": 1.15, "HSE06": 1.12, "DD-PBE0": 1.06, "HISS": 1.01, "HSE06, relaxed": 1.12}, "barrier's_range_across_methods": {"eV": 0.14, "percent_of_their_mean": 13}, "zero-point_change_eV": 0.1, "other_saddles_that_slow_it": [{"over_r²SCAN's_highest_eV": {"r²SCAN": -0.05, "HSE06": -0.05, "DD-PBE0": -0.03, "HISS": 0.03}, "imaginary_wavenumber_cm⁻¹": 138, "zero-point_change_eV": 0.06, "prefactor_THz": {"100 °C": 0.48, "250 °C": 0.62, "400 °C": 0.67}}], "rates": {"100 °C": {"prefactor_THz": 0.084, "log10_of_the_rate_per_second": {"r²SCAN": -4.6, "HSE06": -4.2, "DD-PBE0": -3.4, "HISS": -2.9, "HSE06, relaxed": -4.2}, "range_in_decades": 1.8, "H's_rate_over_D's": 0.9}, "250 °C": {"prefactor_THz": 0.13, "log10_of_the_rate_per_second": {"r²SCAN": 0.0, "HSE06": 0.3, "DD-PBE0": 0.9, "HISS": 1.2, "HSE06, relaxed": 0.3}, "range_in_decades": 1.2, "H's_rate_over_D's": 1.1}, "400 °C": {"prefactor_THz": 0.16, "log10_of_the_rate_per_second": {"r²SCAN": 2.5, "HSE06": 2.8, "DD-PBE0": 3.2, "HISS": 3.5, "HSE06, relaxed": 2.8}, "range_in_decades": 1.0, "H's_rate_over_D's": 1.1}}, "notes": ["Its rates, and H's over D's (in r²SCAN), count the other saddle given too, while the barrier and the prefactor beside them are those of r²SCAN's highest alone. A height over it is from single points at both saddles, as the search left them, with spin tested only at a narrow gap. Relaxed HSE06 takes HSE06's."]}]}], "note_on_the_runs": "A run of rough relaxations has up to four, with the time of all and the steps of the longest.", "run_times": ["rough r²SCAN relaxations of a search, in our DFT code, 9 runs (170 atoms): 199 to 1,679 s each on 4 vCPUs (AMD EPYC, Intel Xeon).", "rough r²SCAN bands, with their saddles and descents, in our DFT code, 33 runs (170 atoms): 483 to 9,122 s each on 4 vCPUs (AMD EPYC, Intel Xeon).", "r²SCAN saddle search and single point, in our DFT code, 3 runs (170 atoms): 318 to 887 s each on 8 vCPUs (Intel Xeon).", "single points in HSE06, DD-PBE0, HISS, with the search for lower states, in our DFT code, 6 runs (170 atoms): 37 to 52 s each on one H100.", "HSE06 saddle search and single point, in our DFT code, 3 runs (170 atoms): 25 to 33 s each on one H100.", "r²SCAN relaxation and single point, in our DFT code, 3 runs (170 atoms): 299 to 529 s each on 8 vCPUs (Intel Xeon).", "HSE06 relaxation and single point, in our DFT code, 3 runs (170 atoms): 22 to 25 s each on one H100.", "the whole cell's rough r²SCAN force constants, by finite differences, in our DFT code, 5 runs (170 atoms): 167 to 201 s each on one H100.", "single points in r²SCAN, HSE06, DD-PBE0, HISS, with the search for lower states, in our DFT code, 2 runs (170 atoms): 39 to 62 s each on one H100."]}